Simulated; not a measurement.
{"solid": "ScCl3", "about": "A crystal that was tested as a rival to conductors in their atomic layer deposition. It may be unstable, or no solid at these temperatures. It was relaxed from a database's structure, with no shaking. No other forms were searched, so this needn't be the lowest or the usual one.", "method": "Plane-wave PAW DFT, with no Hubbard U or spin–orbit coupling. rev-vdW-DF2 made the structures, and the other functionals are single points on those. Each energy had a search for lower electronic states, and is extrapolated to no smearing. optB88-vdW is close kin to rev-vdW-DF2, so their agreement shows little, and RPBE has no dispersion, which leaves layered and molecular crystals strained or unbound. Every functional's thermal terms come from rev-vdW-DF2's harmonic phonons (by phonopy), at a fixed volume, with no electronic, magnetic or configurational entropy. Melting, sublimation and other changes of phase are ignored.", "lab_check": "This sort of solid hasn't been checked against measurements here.", "formation_in_eV_an_atom": {"from": "solid Sc and Cl₂ as an ideal gas at 1 bar", "static_energy": {"rev-vdW-DF2": -2.319, "r²SCAN+rVV10": -2.514, "optB88-vdW": -2.408, "RPBE": -2.067}, "agreement_on_that": "The methods agree on the sign, and range over 0.45 eV an atom, or 19% of their mean.", "enthalpy_at_298_K": {"rev-vdW-DF2": -2.304, "r²SCAN+rVV10": -2.499, "optB88-vdW": -2.393, "RPBE": -2.052}, "free_energy_at_200_°C": {"rev-vdW-DF2": -2.018, "r²SCAN+rVV10": -2.212, "optB88-vdW": -2.106, "RPBE": -1.766}, "free_energy_at_300_°C": {"rev-vdW-DF2": -1.959, "r²SCAN+rVV10": -2.153, "optB88-vdW": -2.048, "RPBE": -1.707}, "free_energy_at_400_°C": {"rev-vdW-DF2": -1.902, "r²SCAN+rVV10": -2.096, "optB88-vdW": -1.99, "RPBE": -1.65}}, "in_rev-vdW-DF2": {"space_group": "R-3 (148)", "volume_in_Å³_an_atom": 25.88, "shortest_distances_in_Å": {"Cl–Cl": 3.37, "Cl–Sc": 2.492}, "structure": {"cell": {"a_Å": 6.955, "b_Å": 6.955, "c_Å": 6.955, "alpha": 54.44, "beta": 54.44, "gamma": 54.44}, "fractional_positions": "Sc 0.3335 0.3335 0.3335; Sc 0.6665 0.6665 0.6665; Cl 0.7238 0.4365 0.0795; Cl 0.0795 0.7238 0.4365; Cl 0.5635 0.9205 0.2762; Cl 0.9205 0.2762 0.5635; Cl 0.2762 0.5635 0.9205; Cl 0.4365 0.0795 0.7238"}, "phonons": {"atoms_in_the_supercell": 32, "highest_in_cm⁻¹_with_no_LO–TO_splitting": 356, "zero_point_energy_in_eV_an_atom": 0.034, "entropy_at_298_K_in_J/K_a_mole_of_formula_units": 133.1}}, "Kohn–Sham_gap_in_eV_on_the_k-mesh,_which_can_miss_the_band_edges_or_a_crossing": {"rev-vdW-DF2": 3.61, "r²SCAN+rVV10": 4.11, "optB88-vdW": 3.61, "RPBE": 3.75}, "doubts": ["Some of these results are doubtful; see the notes after them."], "notes_on_the_results": {"doubts": ["0.7% of its modes are imaginary, down to 53i cm⁻¹, so either this structure would distort or the supercell or its k-mesh is too small. They count as 50 cm⁻¹, which makes its entropy doubtful.", "r²SCAN+rVV10's value counts from a magnetic state of Sc, which has no moment in rev-vdW-DF2."]}, "run_times": ["rev-vdW-DF2 relaxation of a crystal (8 atoms): 9 s on 16 vCPUs (AMD EPYC).", "rev-vdW-DF2 single point, with a search for lower electronic states (8 atoms): 6 s on 16 vCPUs (AMD EPYC).", "r²SCAN+rVV10 single point, with a search for lower electronic states (8 atoms): 11 s on 16 vCPUs (AMD EPYC).", "optB88-vdW single point, with a search for lower electronic states (8 atoms): 7 s on 16 vCPUs (AMD EPYC).", "RPBE single point, with a search for lower electronic states (8 atoms): 6 s on 16 vCPUs (AMD EPYC).", "rev-vdW-DF2 forces for phonopy's finite displacements, in the DFT code (32 atoms): 80 s on 16 vCPUs (AMD EPYC)."]}